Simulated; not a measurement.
{"formula": "InGeF7", "space_group": "P2_1", "property": "effective masses", "method": {"name": "r²SCAN without spin–orbit coupling or phonons, as the bare bands' conductivity masses, averaged over each edge's carriers at 300 K", "program": "The DFT code and BoltzTraP2 26.3.1", "known_error": "We have no test on bands as narrow as its holes', whose masses depend strongly on the functional, and whose real carriers often hop as small polarons, while in our tests the electrons' masses of 12 semiconductors were 8% off HSE06's."}, "notes": ["A carrier's mass is the harmonic mean over directions.", "The distance to the next band is the least at one k-point, among the states within 0.1 eV of the edge.", "A density-of-states mass gives the effective density of states at 300 K, and can lie under the conductivity mass where a band isn't parabolic.", "Values are capped at 50 mₑ. A heavier mass is only rough, and the interpolation's noise can make it far too light.", "The remaining notes are on the crystal's structure and ground state.", "The gap of a halide in r²SCAN is typically 25 to 35% too narrow, by our tests."], "values": {"electron_mass_mₑ": 0.45, "electron_masses_by_direction_mₑ": {"at 4° from the normal to the ab plane": 0.43, "along b": 0.45, "at 4° from a": 0.47}, "electron_density_of_states_mass_mₑ": 0.45, "effective_density_of_conduction_states_at_300_K_per_cm3": 7.5e+18, "conduction_bottom_at": "Γ", "distance_to_the_next_conduction_band_eV": 2.71, "hole_mass_mₑ": 11, "hole_masses_by_direction_mₑ": {"along b": 5.2, "at 4° from a": 12, "at 4° from the normal to the ab plane": "over 50"}, "hole_density_of_states_mass_mₑ": 9.5, "effective_density_of_valence_states_at_300_K_per_cm3": 7.4e+20, "valence_top_at": "Γ", "distance_to_the_next_valence_band_eV": 0.03}, "structure": {"cell": {"a": 5.518, "b": 5.256, "c": 7.898, "beta": 106.35}, "sites": [["In", "2a", 0.1353, 0, 0.2013], ["Ge", "2a", 0.3346, 0.0118, 0.7276], ["F", "2a", 0.0542, 0.209, 0.6897], ["F", "2a", 0.0547, 0.7069, 0.0152], ["F", "2a", 0.144, 0.727, 0.7075], ["F", "2a", 0.2837, 0.0098, 0.4925], ["F", "2a", 0.3962, 0.0305, 0.9561], ["F", "2a", 0.3806, 0.3248, 0.2533], ["F", "2a", 0.484, 0.8016, 0.273]], "relaxed_in": "r²SCAN", "starting_structure": "a guess, made by putting other elements into another crystal's structure, and relaxing or resizing it with learned potentials"}, "ground_state": {"method": "r²SCAN", "program": "dft", "energy_above_hull_meV_per_atom": 0, "magnetic_order": "none"}, "notes_on_the_results": {"notes": ["Holes, whose edge lies at Γ: 5.24 mₑ along b, 12.3 at 4° from a and 140 at 4° from the normal to the ab plane, with a harmonic mean of 10.7. Their density-of-states mass, with all bands and valleys, is 9.52 mₑ. At the edge's own wavevector, the next band lies 0.09 eV lower. Among the states within 0.1 eV of the edge, that vertical distance falls to about 0.03 eV."]}, "run_times": {"this_property": ["r²SCAN single point with band energies, 6 runs (18 atoms, 48 k-points): from 13 s (bands at 46 k-points) to 37 s (bands at 320 k-points) on 16 vCPUs (AMD EPYC), summing to 2.3 min.", "BoltzTraP2, band interpolation and Boltzmann transport (18 atoms, 7 bands, 498 irreducible k-points): 32 s on 4 vCPUs (AMD EPYC).", "Together these used 38 vCPU-minutes."]}}